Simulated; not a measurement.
{"formula": "Hg2SnF6", "space_group": "P-1", "property": "Bader charges", "method": {"name": "r²SCAN+rVV10, with Bader's analysis of the density", "program": "our DFT code", "known_error": "In our tests on over 100 crystals, our DFT code's and VASP's mean charges of an element differed by 0.01 e in the median, and by about 0.3 e at most, in perchlorates, where our DFT code's match a calculation with all the electrons."}, "notes": ["A Bader charge is not an oxidation state: in a salt it's usually smaller, and in an alloy it also counts how the atoms share the space.", "Our own script averages the atoms' charges, and gives any maximum of the density on a bond between two like atoms of a non-metal or metalloid to those atoms.", "The values leave out spin–orbit coupling.", "The remaining notes are on the crystal's structure and ground state.", "The gap of a halide in r²SCAN+rVV10 is typically 25 to 35% too narrow, by our tests."], "caution": "The crystal's structure or ground state is in some doubt; see the notes after the results.", "structure": {"cell": {"a": 5.176, "b": 5.853, "c": 4.986, "alpha": 79.82, "beta": 95.21, "gamma": 77.13}, "sites": [["Hg", "2i", 0.3824, 0.3493, 0.4277], ["Sn", "1a", 0, 0, 0], ["F", "2i", 0.0568, 0.3013, 0.796], ["F", "2i", 0.1924, 0.062, 0.3402], ["F", "2i", 0.3443, 0.8214, 0.9292]], "relaxed_in": "r²SCAN+rVV10", "starting_structure": "a guess, made by putting other elements into another crystal's structure, and relaxing or resizing it with learned potentials"}, "values": {"mean_charges_e": {"Hg": 0.81, "Sn": 2.83, "F": -0.74}, "mean_basin_volumes_Å3": {"Hg": 23.6, "Sn": 9.3, "F": 14.5}}, "ground_state": {"method": "r²SCAN+rVV10", "program": "our DFT code", "energy_above_hull_meV_per_atom": 0, "magnetic_order": "none"}, "notes_on_the_results": {"notes": ["The remaining notes are on the crystal's structure and ground state.", "The crystal's relaxation moved far from the starting structure."]}, "run_times": {"this_property": ["Our DFT code, r²SCAN+rVV10 single point with Bader charges (9 atoms, 280 k-points): 11 s on 16 vCPUs (Intel Xeon)."]}}